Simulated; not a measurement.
{"formula": "CaB9N", "space_group": "R-3m", "property": "elastic stiffness", "method": {"name": "r²SCAN, from the stresses under strains of about 1% with the atoms relaxed, at 0 K", "program": "dft", "known_error": "In our tests of r²SCAN on semiconductors and insulators without moments, the bulk modulus was typically 6% from the measured one (167 crystals), and the shear modulus 4%, mostly too high (57)."}, "notes": ["The constants are the independent ones, in Voigt's notation, with x along a and y in the plane of a and b.", "The first three moduli are a polycrystal's, as Hill's means of Reuss's and Voigt's bounds, and they give the sound speeds and the Debye temperature. The hydrostatic bulk modulus is a single crystal's, in the limit of zero pressure. The minimum conductivity is Cahill's estimate of what vibrations alone would carry in the same solid fully disordered, at high temperature, and isn't the crystal's.", "An elastically stable crystal can still have unstable vibrations."], "values": {"bulk_modulus_GPa": 212, "shear_modulus_GPa": 177, "young_modulus_GPa": 415, "poisson_ratio": 0.17, "elastically_stable": true, "elastic_constants_GPa": {"C11": 487, "C12": 105, "C13": 76.1, "C33": 428, "C44": 170, "C14": -46.3}, "density_g_per_cm3": 2.77, "hydrostatic_bulk_modulus_GPa": 211, "bulk_modulus_bounds_GPa": [211, 213], "shear_modulus_bounds_GPa": [172, 182], "universal_anisotropy_index": 0.32, "bulk_over_shear_modulus": 1.2, "young_moduli_along_x_y_z_GPa": [437, 437, 408], "linear_compressibilities_along_x_y_z_per_TPa": [1.46, 1.46, 1.82], "longitudinal_sound_speed_km_per_s": 12.7, "transverse_sound_speed_km_per_s": 7.99, "mean_sound_speed_km_per_s": 8.79, "debye_temperature_K": 1296, "minimum_lattice_thermal_conductivity_W_per_m_K": 3.9}, "structure": {"cell": {"a": 5.541, "c": 20.444}, "sites": [["Ca", "6c", 0, 0, 0.2006], ["B", "18h", 0.1034, 0.8966, 0.5362], ["B", "18h", 0.1074, 0.8926, 0.0681], ["B", "18h", 0.1564, 0.8436, 0.6808], ["N", "6c", 0, 0, 0.3103]], "relaxed_in": "r²SCAN", "starting_structure": "a guess, made by putting other elements into another crystal's structure, and relaxing or resizing it with learned potentials"}, "ground_state": {"method": "r²SCAN", "program": "dft", "energy_above_hull_meV_per_atom": 0, "magnetic_order": "none"}, "notes_on_the_results": {"notes": ["The remaining notes are on the crystal's structure and ground state.", "At its size, the gap in r²SCAN is typically 20 to 40% too narrow, by our tests, and can be under half the real one."]}, "run_times": {"this_property": ["r²SCAN relaxation in a fixed cell for the elastic constants, 5 runs (22 atoms, 108 k-points): from 7 s (3 steps) to 23 s (5 steps) on 16 vCPUs (Intel Xeon), summing to 70 s."]}}